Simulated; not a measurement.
{"property": "local vibrational modes of a defect", "host": "β-Ga₂O₃", "formula": "Ga2O3", "defect": "Be on a site of Ga paired with F on a site of O", "symbol": "Be_Ga–F_O", "charge": "0", "space_group_of_the_host": "C2/m", "series": ["Local modes of Be on a site of Ga paired with another defect, in β-Ga₂O₃", "Local modes of Be_Ga–F_O in β-Ga₂O₃, by charge", "Local modes of Be_Ga–F_O(0) across hosts"], "method": "Every value is calculated by DFT, and not measured, in the plane-wave PAW program VASP 6.6.1, and is in the meta-GGA r²SCAN unless it's under another method's name. The cell has 80 sites, on the lattice of r²SCAN in our DFT code, with one mean-value k-point, a cutoff of 500 eV and the PAW files Be, F_GW_new, Ga_d_GW and O_GW_new. Each run began with a rough one in PBEsol. The form and spin that it starts from were the lowest at this charge in HSE06, in a search of many sites, shapes and spins in our DFT code, on an earlier build, in which this charge is stable for some Fermi levels. That leaves out states whose carrier spreads into the host's bands. Such a search misses a lower form in about 4% of cases. r²SCAN relaxed that start, and moved each light atom (Be#1 and F#2) by ±0.02 Å along three axes. The other force constants began as the perfect supercell's in r²SCAN, with guessed springs for new bonds. Those that a local mode needs were then calculated, by further moves along it, until at least 95% of it lay along calculated moves. That analysis is by our own code. To compare methods, the screened hybrid HSE06 and the GGAs PBEsol and RPBE were each set to relax the defect in that cell, and to move it there along the highest of those modes, up to three (only the highest of a degenerate set), allowing for a small change in their shape. All keep that one lattice. Each method's own would change its values. There is no dispersion term, spin–orbit coupling, temperature or zero-point expansion of the lattice.", "lab_check": "For modes of heavier atoms, r²SCAN passed a check against 45 measured lines in semiconductors, with none in an oxide. It found no mode for one. Its harmonic values of the rest were 2.0% off on average and 9% at worst, and its changes between defects in one host were 8% off, with the right sign in 269 of the 270 that were over 3%. HSE06 was about 2% off, and PBEsol and RPBE 3 to 4% too low. Over both H and heavier atoms, 45 isotope shifts were 4.6% off. Most of the measured lines were read in abstracts, reviews and tables, and no mode in a gap of the host's bands was among them.", "known_error": "In 95 defects in oxides, nitrides and other crystals with wide gaps, a cell of about twice this size changed local modes by 0.5% on average and 2.6% at most, but for one that relaxed otherwise. A 2×2×2 k-mesh changed those of about 120 defects by 0.2% on average and 3% at most. Harder PAW files at 950 eV changed 115 defects' modes by 0.5% on average and 7% at most. Moving every atom changed three defects' by at most 0.2%. A mode near a band's edge can count as local in one cell and not in another, and one can be missed if it's weakly localised, above all in a gap, or if it lies mostly on a displaced neighbour. Under 1,000 cm⁻¹ HSE06's values, which come from its forces, are now and then rough. ", "definitions": "A local mode here lies outside the perfect crystal's phonon bands (over 1% above their top, or in a gap and 2.5% clear of them), and has at least 30% of its kinetic energy on the light atoms and their neighbours. The defect's other atoms may have modes of their own, which are given apart, and only where they were calculated and lie over 2% above the bands. The point group is that of the atoms within about 3 Å of the defect, to 0.05 Å. Modes that it makes degenerate are given as one, at their mean, since the cell's shape and its k-points can split them, and can lower the point group too. Wavenumbers are harmonic unless they're called anharmonic, and are for each element's commonest isotope. Whether a mode shows in infrared absorption or Raman scattering isn't calculated. A light atom's force constants and own wavenumbers are with every other atom held, along its three principal axes, and aren't lines of a spectrum. Its quartiles are those of the wavenumbers among which its kinetic energy along that axis is shared once all atoms move. Inside the host's bands these are rough, since they rest mostly on the perfect crystal's force constants, and are no sharp lines. A small v is a vacancy.", "structure_in_r²SCAN": {"shape": "One Be lies 0.47 Å from a 4-fold site of Ga, with 3 O at 1.57 to 1.62 Å. One F lies on a 3-fold site of O, with 2 Ga at 2.02 to 2.03 Å, 1 Be at 2.30 Å and 1 O at 2.59 Å. Those two atoms are 2.30 Å apart.", "point_group": "Cs", "atoms_Å": {"Be#1": "0.000 0.000 0.000", "F#2": "-0.598 -0.004 -2.219", "O#3": "0.792 -1.353 -0.142", "O#4": "0.793 1.353 -0.139", "O#5": "-1.376 0.003 0.846", "Ga#6": "-0.226 1.562 -3.441", "Ga#7": "-0.227 -1.568 -3.451"}, "largest_force_left_eV/Å": 0.007}, "electrons_in_r²SCAN": {"net_spin_μB": 0, "least_gap_within_one_spin_at_the_k_point_eV": 3.99, "energies_of_other_net_spins_above_it_unrelaxed_eV": {"2 μB": 3.97}}, "top_of_the_host's_phonon_bands_in_r²SCAN": "809 cm⁻¹, from the force constants of a perfect cell of 170 sites. Those lack the long-range field of the longest longitudinal optical waves, which may lie higher, or in a gap. Without that field a gap among the optical bands can also close, and a mode in it then isn't listed.", "local_modes": [{"r²SCAN_wavenumber_cm⁻¹": 907, "degeneracy": 1, "lies": "12% above the host's phonon bands", "shares_of_its_kinetic_energy": {"Be#1": 0.69, "O#4": 0.13, "O#3": 0.12}, "moves_for_a_longest_of_1": {"Be#1": "-0.01 -1.00 0.00", "O#3": "-0.07 0.31 0.04", "O#4": "0.07 0.31 -0.04", "O#5": "0.00 0.07 0.00"}, "changes_of_bonds_with_those_moves": {"Be#1–O#4": 1.17, "Be#1–O#3": -1.16}, "by_method_cm⁻¹": {"r²SCAN": 907, "HSE06": 917, "PBEsol": 897, "RPBE": 889}, "methods'_range_as_%_of_their_mean": 3.1}, {"r²SCAN_wavenumber_cm⁻¹": 847, "degeneracy": 1, "lies": "5% above the host's phonon bands, but so near them that the longest longitudinal optical waves, which the cell lacks, may reach it", "shares_of_its_kinetic_energy": {"Be#1": 0.56, "O#5": 0.08, "O#3": 0.08, "O#4": 0.07}, "moves_for_a_longest_of_1": {"Be#1": "0.95 -0.03 -0.32", "O#3": "-0.19 0.20 0.03", "O#4": "-0.19 -0.18 0.03", "O#5": "-0.26 0.00 0.13"}, "changes_of_bonds_with_those_moves": {"Be#1–O#4": -0.74, "Be#1–O#3": -0.8, "Be#1–O#5": 1.26}, "by_method_cm⁻¹": {"r²SCAN": 847, "HSE06": 854, "PBEsol": 830, "RPBE": 818}, "methods'_range_as_%_of_their_mean": 4.3}], "light_atoms_in_r²SCAN": [{"atom": "Be#1", "neighbours_Å": {"O#4": 1.574, "O#3": 1.574, "O#5": 1.615}, "principal_axes": [{"axis": "0.00 1.00 0.00", "force_constant_eV/Å²": 21.4, "own_wavenumber_cm⁻¹": 803, "quartiles_cm⁻¹": [560, 910, 910]}, {"axis": "0.95 0.00 -0.32", "force_constant_eV/Å²": 17.8, "own_wavenumber_cm⁻¹": 733, "quartiles_cm⁻¹": [550, 850, 850]}, {"axis": "-0.32 0.00 -0.95", "force_constant_eV/Å²": 5.44, "own_wavenumber_cm⁻¹": 405, "quartiles_cm⁻¹": [260, 390, 500]}]}, {"atom": "F#2", "neighbours_Å": {"Ga#6": 2.021, "Ga#7": 2.025, "Be#1": 2.298}, "principal_axes": [{"axis": "0.24 0.09 -0.97", "force_constant_eV/Å²": 7.9, "own_wavenumber_cm⁻¹": 336, "quartiles_cm⁻¹": [240, 280, 390]}, {"axis": "0.02 -1.00 -0.09", "force_constant_eV/Å²": 7.2, "own_wavenumber_cm⁻¹": 321, "quartiles_cm⁻¹": [290, 290, 320]}, {"axis": "0.97 0.00 0.24", "force_constant_eV/Å²": 3.8, "own_wavenumber_cm⁻¹": 233, "quartiles_cm⁻¹": [190, 200, 250]}]}], "bonds_by_method_Å": {"mean from Be#1 to O#4, O#3 and O#5": {"r²SCAN": 1.588, "HSE06": 1.588, "PBEsol": 1.597, "RPBE": 1.605}, "mean from F#2 to Ga#6 and Ga#7": {"r²SCAN": 2.023, "HSE06": 2.021, "PBEsol": 2.043, "RPBE": 2.105}}, "host_crystal": {"primitive_cell_Å": ["0.0000 3.0398 0.0000", "-1.3888 0.0000 5.6410", "6.1283 -1.5199 0.0022"], "supercell_matrices": {"80 sites": [[-1, 1, -1], [2, 0, -1], [-3, -1, -1]]}}, "run_times": ["r²SCAN relaxation, force constants and local modes, in VASP, in the small cell (80 atoms): 2,212 s on 16 vCPUs (Intel Xeon).", "HSE06 relaxation and displacements, in VASP, in the small cell (80 atoms): 4,017 s on 32 vCPUs (Intel Xeon).", "PBEsol relaxation and displacements, in VASP, in the small cell (80 atoms): 698 s on 16 vCPUs (Intel Xeon).", "RPBE relaxation and displacements, in VASP, in the small cell (80 atoms): 611 s on 16 vCPUs (Intel Xeon).", "r²SCAN single point at another spin, in VASP, in the small cell (80 atoms): 265 s on 16 vCPUs (Intel Xeon)."]}